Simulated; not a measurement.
{"formula": "Ba2PH", "space_group": "P2_1/c", "property": "effective masses", "method": {"name": "r²SCAN+rVV10 without spin–orbit coupling or phonons, as the bare bands' conductivity masses, averaged over each edge's carriers at 300 K", "program": "The DFT code and BoltzTraP2 26.3.1", "known_error": "In our tests against HSE06 with spin–orbit coupling, r²SCAN's mean masses were 8% off for the electrons of 12 semiconductors and 13% off for the holes of nine, which were mostly too light."}, "notes": ["A carrier's mass is the harmonic mean over directions.", "The distance to the next band is the least at one k-point, among the states within 0.1 eV of the edge.", "Coordinates of k are in the reciprocal axes of the conventional cell.", "The remaining notes are on the crystal's structure and ground state.", "The gap in r²SCAN+rVV10 is typically 20 to 30% too narrow, by our tests."], "values": {"electron_mass_mₑ": 0.76, "electron_masses_by_direction_mₑ": {"at 12° from a": 0.47, "along b": 0.89, "at 12° from the normal to the ab plane": 1.5}, "electron_density_of_states_mass_mₑ": 0.82, "effective_density_of_conduction_states_at_300_K_per_cm3": 1.9e+19, "conduction_bottom_at": "zone-boundary point k = (0.5, 0, 0)", "distance_to_the_next_conduction_band_eV": 0.22, "hole_mass_mₑ": 0.83, "hole_masses_by_direction_mₑ": {"along b": 0.49, "at 6° from [10−1]": 0.73, "at 8° from [101]": 4.9}, "hole_density_of_states_mass_mₑ": 1.1, "effective_density_of_valence_states_at_300_K_per_cm3": 3e+19, "valence_top_at": "zone-boundary point k = (0.5, 0, 0)", "distance_to_the_next_valence_band_eV": 0.2}, "structure": {"cell": {"a": 7.656, "b": 8.421, "c": 7.456, "beta": 103.88}, "sites": [["Ba", "4e", 0.0743, 0.1223, 0.2667], ["Ba", "4e", 0.4182, 0.7379, 0.4804], ["P", "4e", 0.2986, 0.0591, 0.6903], ["H", "4e", 0.1411, 0.6578, 0.6334]], "relaxed_in": "r²SCAN+rVV10", "starting_structure": "a guess, made by putting other elements into another crystal's structure, and relaxing or resizing it with learned potentials"}, "ground_state": {"method": "r²SCAN+rVV10", "program": "dft", "energy_above_hull_meV_per_atom": 9, "magnetic_order": "none"}, "run_times": {"this_property": ["r²SCAN+rVV10 single point with band energies, 6 runs (16 atoms, 3×3×3 k-mesh): from 6 s (bands at 24 k-points) to 26 s (bands at 320 k-points) on 16 vCPUs (AMD EPYC), summing to 1.7 min.", "BoltzTraP2, band interpolation and Boltzmann transport (16 atoms, 8 bands, 555 irreducible k-points): 18 s on 4 vCPUs (AMD EPYC).", "Together these used 28 vCPU-minutes."]}}